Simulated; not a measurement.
{"material": "amorphous Si₆₁Mg₂₉Ti₁₀ oxynitride with 31% N", "family": "silicate, aluminate and oxynitride glasses", "design": {"Al": 0, "Mg": 29, "Sr": 0, "La": 0, "Y": 0, "Sc": 0, "Ta": 0, "Ti": 10, "nitrogen": 31}, "nominal_atomic_percent": {"Si": 24.59, "Mg": 11.69, "Ti": 4.03, "O": 41.18, "N": 18.5}, "method": "One small cell of this glass, which a learned potential quenched from the melt. r²SCAN in the DFT code relaxed the atoms without spin, in a cell whose volume the potential had set, and HSE06 was run on the result. A gap lies between a cell's highest filled and lowest empty levels at Γ, so tail and defect states count. The formation energy is from the elements' crystals and O₂ and N₂ molecules, with no correction. The quench is many orders of magnitude faster than any real melt's, and the glass has no hydrogen or pores, so a deposited film may be denser or lighter. This composition may crystallise, unmix or lose nitrogen when it is really melted.", "check_against_measurements": "None of these values has been checked against measurements.", "atoms_in_the_cell": {"Mg": 9, "N": 14, "O": 32, "Si": 19, "Ti": 3}, "shows_crystalline_order": false, "formation_energy_ev_per_atom": -2.326, "r2scan_gap_ev": 2.005, "hse06_gap_ev": 3.06, "relaxation": {"converged": true, "steps": 8, "energy_change_ev": -0.144, "largest_force_left_ev_per_angstrom": 0.036}, "structure_from_the_learned_potential": {"cubic_cell_side_angstrom": 9.865, "positions_angstrom": {"Mg": [[7.165, 2.374, 1.298], [4.931, 2.773, 9.361], [7.958, 9.208, 8.809], [3.96, 6.981, 4.286], [3.654, 0.659, 4.944], [3.195, 2.416, 2.208], [4.367, 6.037, 7.981], [0.634, 8.041, 8.735], [7.741, 5.043, 2.528]], "N": [[9.385, 3.354, 4.23], [4.862, 1.902, 7.485], [8.174, 3.442, 7.148], [3.184, 8.752, 3.782], [9.621, 1.201, 6.147], [5.873, 8.444, 3.363], [9.265, 4.237, 1.343], [0.583, 8.926, 2.342], [0.305, 6.848, 0.383], [5.485, 9.069, 8.432], [1.91, 3.636, 3.257], [3.409, 4.258, 7.544], [0.921, 8.494, 5.264], [8.257, 7.023, 2.526]], "O": [[2.769, 2.104, 5.904], [4.417, 1.09, 3.118], [6.326, 5.374, 7.56], [4.308, 3.777, 1.155], [1.597, 6.459, 7.275], [4.812, 3.403, 5.148], [7.319, 0.797, 7.482], [2.239, 6.028, 4.845], [6.597, 3.399, 2.942], [9.192, 8.568, 7.369], [6.785, 8.545, 0.754], [5.937, 6.07, 1.866], [0.935, 3.989, 6.405], [0.908, 6.292, 2.867], [8.499, 5.449, 8.852], [4.1, 6.176, 9.855], [5.51, 9.662, 5.74], [4.272, 9.03, 1.198], [9.696, 9.685, 9.725], [6.955, 7.358, 5.734], [1.521, 0.92, 4.02], [4.686, 6.299, 5.913], [7.066, 2.068, 5.213], [1.075, 4.52, 9.024], [6.73, 3.581, 9.542], [1.425, 1.589, 1.382], [9.468, 6.202, 5.552], [8.859, 1.424, 1.861], [3.545, 5.766, 2.703], [8.121, 9.351, 4.935], [6.97, 4.831, 5.025], [5.801, 1.175, 0.487]], "Si": [[0.223, 0.434, 1.309], [7.437, 4.366, 8.348], [1.803, 4.737, 7.599], [8.085, 1.888, 6.503], [6.314, 3.308, 4.511], [3.98, 2.996, 6.574], [1.529, 9.159, 3.757], [9.752, 5.258, 0.044], [6.643, 8.725, 4.904], [4.422, 9.352, 2.789], [2.058, 5.289, 3.339], [9.425, 9.348, 5.961], [6.766, 7.556, 2.091], [5.656, 0.444, 7.336], [4.456, 5.407, 1.319], [6.236, 5.969, 6.021], [1.072, 6.841, 5.706], [5.479, 9.468, 0.176], [9.833, 7.307, 1.966]], "Ti": [[0.226, 2.985, 2.395], [0.997, 2.343, 5.142], [9.046, 4.438, 5.669]]}}, "structure_relaxed_by_dft": {"cubic_cell_side_angstrom": 9.865, "positions_angstrom": {"Mg": [[7.155, 2.339, 1.313], [4.948, 2.801, 9.349], [7.921, 9.19, 8.794], [3.97, 6.972, 4.283], [3.666, 0.681, 4.923], [3.18, 2.447, 2.172], [4.391, 6.029, 7.971], [0.608, 8.063, 8.776], [7.702, 5.057, 2.478]], "N": [[9.387, 3.308, 4.308], [4.855, 1.887, 7.496], [8.185, 3.414, 7.14], [3.17, 8.749, 3.791], [9.637, 1.153, 6.175], [5.843, 8.443, 3.357], [9.277, 4.257, 1.354], [0.564, 8.949, 2.35], [0.323, 6.856, 0.412], [5.516, 9.062, 8.431], [1.884, 3.666, 3.16], [3.428, 4.249, 7.556], [0.911, 8.471, 5.266], [8.241, 7.031, 2.52]], "O": [[2.775, 2.102, 5.903], [4.375, 1.092, 3.098], [6.371, 5.383, 7.56], [4.291, 3.807, 1.125], [1.62, 6.443, 7.266], [4.832, 3.409, 5.163], [7.327, 0.78, 7.457], [2.262, 5.998, 4.84], [6.616, 3.41, 2.949], [9.17, 8.53, 7.375], [6.775, 8.568, 0.771], [5.917, 6.084, 1.849], [0.944, 3.962, 6.443], [0.884, 6.342, 2.916], [8.55, 5.423, 8.848], [4.1, 6.214, 9.823], [5.506, 9.659, 5.74], [4.253, 9.036, 1.192], [9.66, 9.692, 9.734], [6.972, 7.361, 5.713], [1.505, 0.914, 4.054], [4.708, 6.31, 5.929], [7.059, 2.048, 5.203], [1.133, 4.533, 9.062], [6.747, 3.582, 9.546], [1.403, 1.595, 1.388], [9.494, 6.171, 5.548], [8.85, 1.43, 1.868], [3.514, 5.826, 2.655], [8.118, 9.356, 4.925], [6.978, 4.84, 5.031], [5.776, 1.18, 0.48]], "Si": [[0.2, 0.446, 1.313], [7.472, 4.346, 8.346], [1.824, 4.727, 7.621], [8.094, 1.871, 6.481], [6.324, 3.313, 4.522], [3.986, 2.989, 6.579], [1.513, 9.153, 3.764], [9.792, 5.27, 0.056], [6.635, 8.729, 4.893], [4.39, 9.357, 2.781], [2.046, 5.314, 3.299], [9.412, 9.304, 5.97], [6.754, 7.564, 2.093], [5.669, 0.443, 7.331], [4.431, 5.433, 1.283], [6.259, 5.971, 6.028], [1.09, 6.812, 5.698], [5.47, 9.473, 0.176], [9.827, 7.334, 1.986]], "Ti": [[0.218, 2.997, 2.374], [0.991, 2.298, 5.187], [9.072, 4.414, 5.696]]}}, "run_times": ["a learned potential's quench at 7 K/ps in LAMMPS, 4 melts to a run, 4 runs (399 to 402 atoms): 4,578 to 5,306 s each on 4 vCPUs (AMD EPYC).", "a learned potential's quench of 6 small cells in LAMMPS (77 atoms): 271 s on 4 vCPUs (AMD EPYC).", "r²SCAN relaxation, 6 runs (77 to 82 atoms): 26 to 99 s each on 16 vCPUs (AMD EPYC, Intel Xeon).", "r²SCAN single point, 6 runs (77 to 82 atoms): 6 to 14 s each on 16 vCPUs (AMD EPYC, Intel Xeon).", "HSE06 single point, 6 runs (77 to 82 atoms): 15 to 25 s each on 16 vCPUs (AMD EPYC, Intel Xeon)."]}